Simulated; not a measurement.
{"series": "Adsorption of SiCl4 on amorphous Al₂O₃", "what_changes": "how the surface is ended", "about": "These values are gathered from the members' own records, and the series may have further members that aren't given here. A pair of members is compared in the methods that have both. The methods disagree on it if two put it in opposite orders, each by more than any stated margin, and it's otherwise too close to tell if one is within that margin. Signs are counted likewise. A percentage is null where the mean size is within the margin. Agreement between methods doesn't show that they're right.", "quantities": [{"quantity": "adsorption energy, in eV", "methods_and_checks": ["Plane-wave PAW DFT, with one adsorbate in a periodic slab's cell. A learned potential proposed the poses, r²SCAN+rVV10 relaxed the best, and the other functionals took its lowest structure, which they relaxed again on metals and left as it was elsewhere, so another form may be lower in them. Each value is for the lowest structure found in which the adsorbate stays whole, counted from the clean slab and the free adsorbate, and is negative for binding. A member that reacted in every start, or in effect in its lowest structure, is missing. Reactions weren't searched for and no barrier was calculated, so a member with no remark on a lower product may be only metastable too. Members can also differ in their cell, as each one's coverage shows, and unlike surfaces in their slab's thickness and in how fully they're ended."], "members": [{"member": "bare amorphous Al₂O₃", "note": "0.9 per nm²; Cl partly bonded to the surface's Al at 2.75 Å; the search also met a lower product of a reaction, at -3.03 eV in r²SCAN+rVV10; its class is unchecked against measurements. ", "r²SCAN+rVV10": -0.65, "rev-vdW-DF2": -0.56, "RPBE-D3": -0.53, "HSE06-D3": -0.8, "ωB97M-V": -0.71}, {"member": "amorphous Al₂O₃ with 7.2 F per nm²", "note": "0.9 per nm²; Cl partly bonded to the surface's Al at 2.72 Å; counted from a metastable form of the clean slab; its class is unchecked against measurements", "r²SCAN+rVV10": -0.61, "rev-vdW-DF2": -0.52, "RPBE-D3": -0.53, "HSE06-D3": -0.74, "ωB97M-V": -0.66}, {"member": "amorphous Al₂O₃ with 7.2 OH per nm²", "note": "0.9 per nm²; Si bonded to the surface's O at 1.73 Å, hydrogen-bonded, with 1 O–H bond of the slab opened, reaching below the outermost atoms; counted from a metastable form of the clean slab; its class is unchecked against measurements", "r²SCAN+rVV10": -0.85, "rev-vdW-DF2": -0.63, "RPBE-D3": -0.49, "HSE06-D3": -0.99, "ωB97M-V": -0.95}], "agreement": {"margin": 0.05, "all methods": {"on_each_member's_sign": {"agree": 3, "disagree": 0}, "on_each_pair's_order": {"agree": 0, "disagree": 0, "too_close_to_tell": 3}}, "rev-vdW-DF2 against r²SCAN+rVV10": {"on_each_member's_sign": {"agree": 3, "disagree": 0}, "on_each_pair's_order": {"agree": 2, "disagree": 0, "too_close_to_tell": 1}, "mean_difference": 0.133, "mean_absolute_difference_as_percent_of_the_mean_size": 19.0, "mean_absolute_difference_in_changes_between_members_as_percent_of_their_mean_size": 54.2}, "RPBE-D3 against r²SCAN+rVV10": {"on_each_member's_sign": {"agree": 3, "disagree": 0}, "on_each_pair's_order": {"agree": 0, "disagree": 0, "too_close_to_tell": 3}, "mean_difference": 0.187, "mean_absolute_difference_as_percent_of_the_mean_size": 26.5, "mean_absolute_difference_in_changes_between_members_as_percent_of_their_mean_size": 116.7}, "HSE06-D3 against r²SCAN+rVV10": {"on_each_member's_sign": {"agree": 3, "disagree": 0}, "on_each_pair's_order": {"agree": 2, "disagree": 0, "too_close_to_tell": 1}, "mean_difference": -0.14, "mean_absolute_difference_as_percent_of_the_mean_size": 19.9, "mean_absolute_difference_in_changes_between_members_as_percent_of_their_mean_size": 8.3}, "ωB97M-V against r²SCAN+rVV10": {"on_each_member's_sign": {"agree": 3, "disagree": 0}, "on_each_pair's_order": {"agree": 2, "disagree": 0, "too_close_to_tell": 1}, "mean_difference": -0.07, "mean_absolute_difference_as_percent_of_the_mean_size": 10.0, "mean_absolute_difference_in_changes_between_members_as_percent_of_their_mean_size": 20.8}}}]}